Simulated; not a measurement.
{"series": "Single impacts of Ar on graphite(0001), at 45° from the normal, aimed at point 5 of an evenly scattered sequence", "what_changes": "the impact's energy", "about": "These values are gathered from the members' own records, and the series may have further members that aren't given here. A pair of members is compared in the methods that have both. The methods disagree on it if two put it in opposite orders, each by more than any stated margin, and it's otherwise too close to tell if one is within that margin. Signs are counted likewise. A percentage is null where the mean size is within the margin. Agreement between methods doesn't show that they're right.", "quantities": [{"quantity": "the share of its energy that the projectile takes away, in %", "methods_and_checks": ["Each value is from one trajectory of a neutral atom into a slab at rest, by Born–Oppenheimer dynamics in VASP in the functional that is named. In r²SCAN this method passed our check against measured scattering and trapping of noble gases on graphite, which doesn't test damage or sputtering. The periodic cells are small, which can change what leaves and the damage. Such cells were tested against much larger ones with Ar, on a learned potential. Where either cell lost an atom off its top, both lost as many in about 70%. The counts of broken bonds differed by 28% of their mean. Bonds are judged by distance."], "members": [{"member": "5 eV", "note": "In r²SCAN: The Ar is reflected, and keeps 2.71 eV (54.3% of its energy). Nothing else leaves within 218 fs. No bond is left broken or new. Its own record lists a doubt.", "r²SCAN": 54.3}, {"member": "14 eV", "note": "In r²SCAN: The Ar is reflected, and keeps 6.10 eV (43.5% of its energy). Nothing else leaves within 176 fs. No bond is left broken or new. Its own record lists a doubt.", "r²SCAN": 43.5}]}, {"quantity": "the projectile's greatest depth beneath the host's highest atom, in Å", "methods_and_checks": ["Each value is from one trajectory of a neutral atom into a slab at rest, by Born–Oppenheimer dynamics in VASP in the functional that is named. In r²SCAN this method passed our check against measured scattering and trapping of noble gases on graphite, which doesn't test damage or sputtering."], "members": [{"member": "5 eV", "note": "Its own record lists a doubt.", "r²SCAN": -2.01}, {"member": "14 eV", "note": "Its own record lists a doubt.", "r²SCAN": -1.62}]}, {"quantity": "the greatest kinetic energy of any of the slab's atoms, in eV", "methods_and_checks": ["Each value is from one trajectory of a neutral atom into a slab at rest, by Born–Oppenheimer dynamics in VASP in the functional that is named. In r²SCAN this method passed our check against measured scattering and trapping of noble gases on graphite, which doesn't test damage or sputtering."], "members": [{"member": "5 eV", "note": "Its own record lists a doubt.", "r²SCAN": 0.32}, {"member": "14 eV", "note": "Its own record lists a doubt.", "r²SCAN": 1.29}]}, {"quantity": "the potential energy at the step with the greatest force on the projectile, in eV", "methods_and_checks": ["Single points in VASP on structures from one r²SCAN trajectory for each member, counted from the slab at rest and the projectile far away. All the methods share those structures, and what an impact leaves is partly chance, so their agreement doesn't make a jump between members a trend. No such energy has been checked against a measurement."], "members": [{"member": "5 eV", "note": "Its own record lists a doubt.", "r²SCAN": 1.86, "r²SCAN+rVV10": 1.74, "PBEsol": 1.7, "RPBE": 2.13}, {"member": "14 eV", "note": "Its own record lists a doubt.", "r²SCAN": 4.72, "r²SCAN+rVV10": 4.56, "PBEsol": 4.31, "RPBE": 5.05}], "agreement": {"margin": 0.2, "all methods": {"on_each_member's_sign": {"agree": 2, "disagree": 0}, "on_each_pair's_order": {"agree": 1, "disagree": 0}}, "r²SCAN+rVV10 against r²SCAN": {"on_each_member's_sign": {"agree": 2, "disagree": 0}, "on_each_pair's_order": {"agree": 1, "disagree": 0}, "mean_difference": -0.14, "mean_absolute_difference_as_percent_of_the_mean_size": 4.3, "mean_absolute_difference_in_changes_between_members_as_percent_of_their_mean_size": 1.4}, "PBEsol against r²SCAN": {"on_each_member's_sign": {"agree": 2, "disagree": 0}, "on_each_pair's_order": {"agree": 1, "disagree": 0}, "mean_difference": -0.285, "mean_absolute_difference_as_percent_of_the_mean_size": 8.7, "mean_absolute_difference_in_changes_between_members_as_percent_of_their_mean_size": 8.7}, "RPBE against r²SCAN": {"on_each_member's_sign": {"agree": 2, "disagree": 0}, "on_each_pair's_order": {"agree": 1, "disagree": 0}, "mean_difference": 0.3, "mean_absolute_difference_as_percent_of_the_mean_size": 9.1, "mean_absolute_difference_in_changes_between_members_as_percent_of_their_mean_size": 2.1}}}]}